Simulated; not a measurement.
{"formula": "LiLuF4", "space_group": "I4_1/a", "property": "the elastic constants, and the bulk, shear and Young's moduli, in a hybrid", "method": {"name": "small strains in a hybrid, starting from the crystal as relaxed in B3LYP", "program": "dft", "run_in": "B3LYP", "as_run": ["The DFT code strained the relaxed crystal in B3LYP. Its stresses are corrected for a coarse k-mesh by runs of r²SCAN."], "in_general": "The crystal is strained slightly along each independent direction, in the hybrid that relaxed it and its own magnetic order. Each cell's atoms are relaxed on a coarse k-mesh, and r²SCAN's change of stress on a fine one corrects for that, except in a magnetic or correlated insulator, or where a strain nearly closes r²SCAN's gap. The moduli are Hill's means at 0 K. The DFT code relaxes the crystal and each strained cell's atoms, and gives the stresses. Our own scripts combine them and fit the constants."}, "notes": ["The DFT code strained the relaxed crystal in B3LYP. Its stresses are corrected for a coarse k-mesh by runs of r²SCAN."], "values": {"bulk_modulus_in_GPa": 86, "shear_modulus_in_GPa": 38, "Young's_modulus_in_GPa": 98}, "structure": {"origin_choice": 2, "cell": {"a": 5.164, "c": 10.641}, "sites": [["Li", "4a", 0, 0.25, 0.125], ["Lu", "4b", 0, 0.25, 0.625], ["F", "16f", 0.166, 0.0338, 0.7949]], "relaxed_in": "B3LYP", "starting_structure": "a guess, made by putting other elements into another crystal's structure, and relaxing or resizing it with learned potentials"}, "notes_on_the_results": {"notes": ["Elastic constants in GPa (atoms relaxed under strains of about 1%, x along a and y in the plane of a and b): C₁₁ = 131, C₁₂ = 52.6, C₁₃ = 61.5, C₃₃ = 168, C₄₄ = 41.8, C₆₆ = 27.8, C₁₆ = 11.1.", "A polycrystal, by Hill's mean: bulk modulus 85.9 GPa, shear modulus 37.6 GPa, Young's modulus 98.3 GPa, Poisson's ratio 0.31.", "Held at B3LYP's lattice and not its own, and with its atoms relaxed, r²SCAN gives a bulk modulus of 79.5 GPa and a shear modulus of 35.6 GPa."]}, "run_times": {"this_calculation": ["r²SCAN relaxation in a fixed cell for the elastic constants (12 atoms, 128 k-points, 3 steps): 30 s on 4 vCPUs (Intel Xeon).", "r²SCAN relaxation in a fixed cell for the elastic constants, 4 runs (12 atoms, 128 k-points, 4 steps): 13 to 26 s each on 16 vCPUs (Intel Xeon), summing to 77 s.", "B3LYP relaxation in a fixed cell for the elastic constants, 4 runs (12 atoms, 3×3×3 k-mesh): from 8 s (2 steps) to 24 s (3 steps) on 16 vCPUs, summing to 62 s.", "r²SCAN single point for the elastic constants, 8 runs (12 atoms): from 6 s (3×3×3 k-mesh) to 14 s (128 k-points) on 4 vCPUs (AMD EPYC), summing to 72 s.", "Together these used 44 vCPU-minutes."]}}